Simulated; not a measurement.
{"film": "amorphous InGaZnO₄ of low density (5.53 g/cm³)", "defect": "one added F", "series": "Added F atoms in amorphous InGaZnO₄ of low density (5.53 g/cm³), from site to site", "method": "Plane-wave PAW DFT in our DFT code, at the one k-point (¼, ¼, ¼) and at the film's own fixed lattice. r²SCAN found the structures, with the middle of a smooth cutoff at 330 eV in the searches and then at 540 eV. HSE06, DD-PBE0 and HISS are single points at those structures, at 510 eV. DD-PBE0 has 1/ε∞ = 0.292 of exact exchange, by the film's calculated ε∞, and HISS is a double range-separated hybrid. An even number of electrons was relaxed without spin, and then tested for a lower magnetic state in r²SCAN, but not in the hybrids. \"HSE06, relaxed\" is no single point, but has each structure converged again in HSE06. At each charge DFT relaxed starting structures about the site. Where a first round of those gave a form of the wanted sort, with an even number of electrons, a learned potential proposed more. The lowest form of that sort was taken, which needn't be the lowest in the cell. Where hops were searched, it then settled, step by step, into any lower minimum that it reaches with its charge kept, either over less than 0.2 eV or, if that minimum is no hop away, by a way no higher than its lowest hop. The film wasn't annealed about it. Only the ion F⁻ was searched, between the film's atoms or in the place of an O that it pushes out. The first starts lay within about 3.5 Å of the chosen O, and were followed wherever they relaxed to. A hop moves the defect by over 1.5 Å, or changes which anions are bonded to each other. It keeps its charge all the way, and in r²SCAN has a barrier back of at least 0.15 eV. Ways on which the charge leaves for a band weren't aimed at, and don't count. A move of under 2.5 Å counts only if the ion both loses a metal and gains one. Changing places with an O was hardly searched. A hop may only cross the void that it's in, and leaving that can take several times as much, so the lowest doesn't show how mobile it is. A hop's barrier is r²SCAN's highest saddle over the start, with no zero-point energy or correction for images. Where it has several, those within 0.1 eV of that one were tested too, and some lower ones, as where its prefactor is large. Its rate adds the waiting time over any of them that lengthens the wait by a quarter or more in some method. An untested one may still be the slowest. A rate is along that one way, and counts no time in any minimum but the start. A hop's end may fall further. A single hop may be undone, so these aren't the activation energies of diffusion. Climbing-image nudged elastic bands (NEBs) ran towards the likeliest neighbouring minima. A saddle was sought at each hump, and any that converged was relaxed down both sides, until saddles, or NEBs with no hump, joined the two ends, or a few rounds had run. The lowest hops found are given, with each sort of end in turn. Rates are from harmonic transition-state theory with quantum modes and no thermal expansion, times Skodje and Truhlar's tunnelling factor for a parabolic barrier. A prefactor is one saddle's rate divided by exp(−barrier/kT), so it includes the zero-point energy, which the barrier leaves out. Every method's rate has r²SCAN's prefactor, in which any other mode within 15 cm⁻¹ of zero counts as 15. The modes are the whole cell's, at the lower cutoff. Structures and charges are r²SCAN's. A way that was still unjoined after a few rounds of NEBs was dropped, unless those put it under every joined hop, in which case more were run. In, Ga and Zn count as bonded to O, F or N within 2.65, 2.35 and 2.5 Å, and to Cl within 0.35 more. Two anions are bonded within 2.1 Å, or 2.3 with Cl. A metal's count of O leaves out an added O₂. Its bond to O is broken or made if it passes that length by 0.15 Å on both sides.", "film's_making": "The film is modelled by 8 cubic, periodic and stoichiometric cells of 168 atoms, with no surface and no hydrogen of their own. A learned potential cooled each from a melt, at 10 K/ps from 1,900 to 700 K, in a swollen box that it then released, which left it less dense, with wider voids. r²SCAN relaxed the cells to zero pressure, though a cube keeps a shear stress of about 1 GPa, and aged them: it put a vacancy (neutral, and +2) or a proton at each O, or a hydride beside each metal atom, relaxed, undid that and relaxed again, and kept any form that was over 0.04 eV lower with no O–O or metal–metal bond. A wider search can still find lower ones. A sputtered or ALD film isn't made so, and its structure may differ.", "known_errors": "At 14 sites of seven such defects in two compositions, r²SCAN's search was repeated with about twice the starts and paths. Two, of F and Cl in an O's place, found lower starts and hadn't ended. Of the others' 14 lowest barriers, eight stayed within 0.05 eV, and six fell, by 3 to 23%, so a lower hop is often missed. Converged again in cells four times as large, in r²SCAN at the lower cutoff, 13 barriers moved by 0.06 eV (root mean square; 4% of their mean), and one of them by about 20%. Another, which moves 26 atoms, didn't converge there. At the same structures, 94 r²SCAN barriers, none of them O₂'s, differed in VASP by 0.05 eV (root mean square; 4% of their mean), and the oxide ion's by 9%. Against the RPA at the same structures, 131 barriers of F, Cl, N₂ and the oxide ion differed by 8% in r²SCAN, 4% in HSE06, 5% in DD-PBE0 and 14% in HISS (root mean squares, over their mean of 1.3 eV). These defects' prefactors weren't tested, and nor was the harmonic approximation.", "lab_check": "We know of no measured barrier or rate that is surely this defect's, so these values are unchecked.", "cell": {"atoms": "In24 Ga24 Zn24 O96", "side_Å": 13.19, "film's_density_g/cm³": 5.53}, "site": "cell 8, site 127, an O that was chosen at random, apart from its cell's others", "charges": [{"charge": "−1", "start": {"it_is": "a fluoride ion", "its_anions": [{"atom": "F", "its_metals_(and_how_many_O_each_has)": "Zn at 1.96 Å (4 O), Zn at 2.09 Å (3 O), Zn at 2.18 Å (3 O)", "Bader_charge_e": -0.8}]}, "search": "21 relaxations at neighbouring places, 27 NEBs and 23 saddles, some of which may be the same", "hops": [{"hop": "F moves to another place", "its_move_Å": 3.85, "its_metals": {"kept": "Zn", "lost": "Zn2", "gained": "InZn"}, "saddles_on_the_way": 2, "film's_change": {"furthest_move": "F by 3.85 Å", "move_over_0.5_Å": "1 F, 1 In, 2 Zn and 2 O", "bonds_broken": "1 In–O and 1 Zn–O", "bonds_made": "2 In–O, 1 Ga–O and 1 Zn–O"}, "saddle": {"its_unstable_mode_moves_most": "F", "its_anions": [{"atom": "F", "its_metals_(and_how_many_O_each_has)": "Zn at 1.94 Å (2 O), Zn at 2.25 Å (4 O)", "Bader_charge_e": -0.8}], "atoms_within_3.5_Å_of_the_moving_F_xyz": "F 0.00 0.00 0.00; Zn 0.78 -1.74 0.34; Zn -0.61 2.03 0.77; O -1.56 0.88 1.91; In -2.25 -0.93 1.15; O -0.68 -2.38 1.31; O 0.12 0.74 -2.91; O 2.58 -1.60 -0.07; O -3.13 -0.02 -0.63; O 0.14 3.42 -0.19", "imaginary_wavenumber_cm⁻¹": 64}, "end": {"it_is": "a fluoride ion", "its_anions": [{"atom": "F", "its_metals_(and_how_many_O_each_has)": "Zn at 2.05 Å (2 O), Zn at 2.15 Å (4 O), In at 2.22 Å (5 O)", "Bader_charge_e": -0.8}]}, "end_over_the_start_eV": {"r²SCAN": 0.72, "HSE06": 0.9, "DD-PBE0": 0.91, "HISS": 0.99, "HSE06, relaxed": 0.89}, "barrier_eV": {"r²SCAN": 1.15, "HSE06": 1.29, "DD-PBE0": 1.34, "HISS": 1.48, "HSE06, relaxed": 1.27}, "barrier's_range_across_methods": {"eV": 0.33, "percent_of_their_mean": 25}, "zero-point_change_eV": -0.03, "rates": {"100 °C": {"prefactor_THz": 4.5, "log10_of_the_rate_per_second": {"r²SCAN": -2.9, "HSE06": -4.7, "DD-PBE0": -5.4, "HISS": -7.4, "HSE06, relaxed": -4.5}, "range_in_decades": 4.5}, "250 °C": {"prefactor_THz": 4.0, "log10_of_the_rate_per_second": {"r²SCAN": 1.5, "HSE06": 0.2, "DD-PBE0": -0.3, "HISS": -1.7, "HSE06, relaxed": 0.4}, "range_in_decades": 3.2}, "400 °C": {"prefactor_THz": 3.7, "log10_of_the_rate_per_second": {"r²SCAN": 3.9, "HSE06": 2.9, "DD-PBE0": 2.6, "HISS": 1.5, "HSE06, relaxed": 3.1}, "range_in_decades": 2.5}}}, {"hop": "F moves to another place", "its_move_Å": 3.82, "its_metals": {"kept": "none", "lost": "Zn3", "gained": "GaZn2"}, "saddles_on_the_way": 3, "film's_change": {"furthest_move": "F by 3.82 Å", "move_over_0.5_Å": "1 F, 1 In, 1 O and 2 Zn", "bonds_broken": "1 In–O and 1 Zn–O", "bonds_made": "2 In–O and 2 Zn–O"}, "saddle": {"its_unstable_mode_moves_most": "F", "its_anions": [{"atom": "F", "its_metals_(and_how_many_O_each_has)": "Ga at 2.06 Å (4 O), Zn at 2.09 Å (4 O), In at 2.56 Å (5 O)", "Bader_charge_e": -0.81}], "atoms_within_3.5_Å_of_the_moving_F_xyz": "F 0.00 0.00 0.00; Ga -1.55 1.19 0.64; Zn 0.74 1.43 -1.34; O -1.53 1.36 -1.28; O -1.60 -0.19 1.89; In -1.29 -0.65 -2.11; O 2.41 0.61 -0.92; In -1.91 -1.97 0.67; O -0.94 -2.45 -1.11; O 0.42 0.28 -2.93; O -0.80 2.87 0.97; Zn 2.48 -0.95 -1.89; In -0.19 -1.21 3.20; O -3.19 -0.92 -0.90", "imaginary_wavenumber_cm⁻¹": 80}, "end": {"it_is": "a fluoride ion", "its_anions": [{"atom": "F", "its_metals_(and_how_many_O_each_has)": "Ga at 1.99 Å (4 O), Zn at 2.14 Å (3 O), Zn at 2.14 Å (4 O)", "Bader_charge_e": -0.8}]}, "end_over_the_start_eV": {"r²SCAN": 0.75, "HSE06": 0.88, "DD-PBE0": 0.9, "HISS": 1.05, "HSE06, relaxed": 0.87}, "barrier_eV": {"r²SCAN": 1.19, "HSE06": 1.34, "DD-PBE0": 1.37, "HISS": 1.56, "HSE06, relaxed": 1.34}, "barrier's_range_across_methods": {"eV": 0.37, "percent_of_their_mean": 27}, "zero-point_change_eV": -0.01, "rates": {"100 °C": {"prefactor_THz": 0.3, "log10_of_the_rate_per_second": {"r²SCAN": -4.6, "HSE06": -6.6, "DD-PBE0": -7.0, "HISS": -9.5, "HSE06, relaxed": -6.7}, "range_in_decades": 5.0}, "250 °C": {"prefactor_THz": 0.26, "log10_of_the_rate_per_second": {"r²SCAN": 0.0, "HSE06": -1.5, "DD-PBE0": -1.8, "HISS": -3.6, "HSE06, relaxed": -1.5}, "range_in_decades": 3.6}, "400 °C": {"prefactor_THz": 0.24, "log10_of_the_rate_per_second": {"r²SCAN": 2.5, "HSE06": 1.3, "DD-PBE0": 1.1, "HISS": -0.3, "HSE06, relaxed": 1.3}, "range_in_decades": 2.8}}}], "barriers_of_the_other_hops_that_were_found,_in_r²SCAN_at_the_lower_cutoff_eV": [1.43, 1.88, 1.99]}], "note_on_the_runs": "A run of rough relaxations has up to four, with the time of all and the steps of the longest.", "run_times": ["rough r²SCAN relaxations of a search, in our DFT code, 6 runs (169 atoms): 204 to 1,453 s each on 4 vCPUs (AMD EPYC, Intel Xeon).", "rough r²SCAN bands, with their saddles and descents, in our DFT code, 27 runs (169 atoms): 175 to 8,390 s each on 4 vCPUs (AMD EPYC, Intel Xeon).", "r²SCAN saddle search and single point, in our DFT code, 2 runs (169 atoms): 299 to 342 s each on 8 vCPUs (AMD EPYC 9755).", "single points in HSE06, DD-PBE0, HISS, with the search for lower states, in our DFT code, 4 runs (169 atoms): 42 to 72 s each on one H100.", "HSE06 saddle search and single point, in our DFT code, 2 runs (169 atoms): 33 to 35 s each on one H100.", "r²SCAN relaxation and single point, in our DFT code, 2 runs (169 atoms): 253 to 305 s each on 8 vCPUs (AMD EPYC 9755).", "HSE06 relaxation and single point, in our DFT code, 2 runs (169 atoms): 34 to 57 s each on one H100.", "the whole cell's rough r²SCAN force constants, by finite differences, in our DFT code, 3 runs (169 atoms): 224 to 273 s each on one H100."]}